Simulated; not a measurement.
{"property": "ideal strength in uniaxial strain", "host": "ZnO", "host_structure": "wurtzite", "load": "uniaxial strain normal to (1 0 -1 0)", "series": ["Ideal strengths of wurtzite ZnO", "The ideal strength of wurtzite crystals in uniaxial strain normal to (1 0 -1 0)"], "definition": "The crystal is stretched along z, the normal to (1 0 -1 0), with that plane's lattice held, as in a film on a rigid substrate. Its atoms relax, and its planes may slide. The x axis is along [-1 2 -1 0]. The ideal strength is the first peak of the true stress against the engineering strain, along a path that keeps the cell's periodicity and the symmetry that the load leaves. It is an upper bound for a crystal with no defects, and real ones usually fail far below it.", "method": "r²SCAN, PBEsol and RPBE each relaxed the crystal and followed its own path, in VASP 6.6.1 (a patched build), in a cell of 4 atoms with 3,000 k-points and Gaussian smearing of 0.1 eV. All values are from plane waves to 600 eV and the PAW datasets Zn_GW and O_GW_new. Stresses were corrected for the basis's Pulay stress. An optimiser of ours relaxed whatever the load's symmetry leaves free, until what was left should change the stress by about 1% or 0.02 GPa, though a point, even the peak, can be some 6% high where the crystal is about to give way. The highest point was then nudged, within that symmetry, and relaxed again more tightly. A fall of under 2% or 0.03 GPa isn't counted as a peak. The peak is the highest calculated point, so its strain can be off by half a step, and its stress can be about 2% low. HSE06 is a single point at r²SCAN's peak, on 144 k-points. Its stress is the slope of its energy along that path, with r²SCAN's change to the finer mesh added, so it only estimates its own peak. The runs had no spin. r²SCAN's path was tested near its highest stress, and further back if it was unstable there. The test took the phonons by finite displacements (Phonopy), at the 8 wavevectors of a supercell of 32 atoms with 64 k-points, and long waves in every direction from the elastic constants under that stress. It misses instabilities at other wavevectors, and any that has healed by that strain. Wavevectors are in the conventional cell's reciprocal vectors. Gaps are those on the k-mesh. There is no spin–orbit coupling, zero-point motion or temperature.", "known_errors": "Values of this sort haven't been checked against measurements. In a sample of cases, a finer k-mesh with less smearing moved most peaks by under 1%, but several metals' by up to 7%. Where a curve pauses, the mesh can also decide whether that pause counts as the first peak, and so change the value severalfold. Single points in a second code, our DFT code, on the same structures gave most peak stresses within 2%, and all over 1 GPa within 6%. Where PBEsol's peak was estimated in the same way as HSE06's, as a test, it missed that functional's own by 1% at the median, but by over 10% in a few cases.", "peak_stress_GPa": {"r2SCAN": 25.8, "PBEsol": 24.7, "RPBE": 17.8, "HSE06": 24.6}, "agreement": "The methods span 8 GPa, or 34% of their mean size.", "strain_at_the_peak_percent": {"r2SCAN": 16.5, "PBEsol": 16.4, "RPBE": 13.5}, "how_the_path_ends": {"r2SCAN, PBEsol and RPBE": "The stress passes through a smooth peak."}, "earlier_instability": "In r²SCAN no tested phonon or long wave is clearly unstable at a strain of 15.0%, where the stress is 97% of its highest.", "peak_stress_over_modulus_under_this_load_r2SCAN": 0.122, "unstrained_crystal": {"space_group": "P6_3mc (186)", "conventional_cell_to_which_the_indices_refer": {"r2SCAN": {"a_ang": 3.24, "c_ang": 5.217, "gamma": 120.0}, "PBEsol": {"a_ang": 3.231, "c_ang": 5.217, "gamma": 120.0}, "RPBE": {"a_ang": 3.32, "c_ang": 5.356, "gamma": 120.0}}, "modulus_under_this_load_from_the_elastic_constants_r2SCAN_GPa": 212, "the_same_from_a_parabola_through_the_path's_first_three_points_r2SCAN_GPa": 211, "structure_r2SCAN": {"cell_ang": [[-1.62, 0.0, 2.806], [3.24, 0.0, 0.0], [0.0, 5.217, 0.0]], "atoms_ang": ["Zn 1.620 -0.008 0.935", "Zn 0.000 2.601 1.871", "O 1.620 1.974 0.935", "O 0.000 4.583 1.871"]}}, "path_r2SCAN": {"columns": ["strain_percent", "stress_GPa", "energy_meV_per_atom", "volume_change_percent", "the_Zn–O_bond_that_stretches_most_ang", "gap_eV"], "rows": ["0.0 | -0.01 | 0.0 | 0.0 | 1.973 | 1.23", "1.2 | 2.5 | 1.2 | 1.2 | 1.981 | 1.2", "3.0 | 6.15 | 7.2 | 3.0 | 1.995 | 1.16", "6.0 | 11.9 | 27.7 | 6.0 | 2.021 | 1.09", "9.0 | 17.2 | 60.5 | 9.0 | 2.056 | 1.0", "12.0 | 21.8 | 104.4 | 12.0 | 2.1 | 0.91", "15.0 | 25.1 | 156.8 | 15.0 | 2.168 | 0.8", "16.5 | 25.8 | 185.3 | 16.5 | 2.221 | 0.76", "18.0 | 25.6 | 213.8 | 18.0 | 2.291 | 0.73", "21.0 | 13.9 | 257.6 | 21.0 | 2.668 | 0.95"]}, "tests_of_stability_r2SCAN": {"columns": ["strain_percent", "lowest_phonon", "stiffness_of_the_softest_long_wave_GPa"], "rows": ["15.0 | 2.28 THz at q = (0, 0, 0.5) | 30.4"]}, "path_PBEsol_strain_percent_and_stress_GPa": "0.0 0.0; 1.2 2.35; 3.0 5.93; 6.0 11.5; 9.0 16.6; 12.0 21.0; 15.0 24.1; 16.4 24.7; 18.0 24.0; 21.0 10.4", "path_RPBE_strain_percent_and_stress_GPa": "0.0 -0.01; 1.2 2.04; 3.0 5.11; 6.0 9.81; 9.0 13.9; 12.0 17.0; 13.5 17.8; 14.2 17.8; 14.6 17.7; 15.0 17.1", "at_the_highest_stress_r2SCAN": {"space_group": "Cmc2_1 (36)", "stresses_xx_yy_zz_yz_xz_xy_GPa_tension_positive": [10.5, 10.8, 25.8, 0.0, 0.0, 0.0], "bonds_in_the_cell_with_their_lengths_unstrained_and_here_ang": ["2 Zn–O: 1.97 to 2.22", "4 Zn–O: 1.97 to 2.06", "2 Zn–O: 1.98 to 2.02"], "structure": {"cell_ang": [[-1.62, 0.0, 3.269], [3.24, 0.0, 0.0], [0.0, 5.217, 0.0]], "atoms_ang": ["Zn 1.620 -0.027 1.105", "Zn 0.000 2.581 2.164", "O 1.620 1.994 1.036", "O 0.000 4.602 2.232"]}}, "gaps_there_on_HSE06's_mesh_eV": {"HSE06": 1.89, "r2SCAN": 0.76}, "run_times": ["r²SCAN relaxation of the crystal, in VASP (4 atoms): 609 s on 16 vCPUs (AMD EPYC).", "r²SCAN relaxations along the path, in VASP, 3 runs (4 atoms): 320 to 1,388 s each on 16 vCPUs (AMD EPYC).", "HSE06 single point at the peak, in VASP (4 atoms): 916 s on 32 vCPUs (AMD EPYC).", "r²SCAN single point at the peak, in VASP (4 atoms): 31 s on 16 vCPUs (AMD EPYC).", "r²SCAN phonons and stiffness of the unstrained crystal, in VASP (32 atoms): 4,024 s on 32 vCPUs (AMD EPYC).", "r²SCAN phonons and stiffness of the strained crystal, in VASP (32 atoms): 4,381 s on 32 vCPUs (Intel Xeon).", "PBEsol relaxation of the crystal, in VASP (4 atoms): 155 s on 16 vCPUs (AMD EPYC).", "PBEsol relaxations along the path, in VASP (4 atoms): 837 s on 16 vCPUs (AMD EPYC).", "RPBE relaxation of the crystal, in VASP (4 atoms): 67 s on 16 vCPUs (Intel Xeon).", "RPBE relaxations along the path, in VASP (4 atoms): 983 s on 16 vCPUs (AMD EPYC)."]}